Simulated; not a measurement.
{"series": "N at the Σ9 (114)[1-10] symmetric tilt boundary of fcc metals", "what_changes": "the host", "about": "These values are gathered from the members' own records, and the series may have further members that aren't given here. A pair of members is compared in the methods that have both. The methods disagree on it if two put it in opposite orders, each by more than any stated margin, and it's otherwise too close to tell if one is within that margin. Signs are counted likewise. A percentage is null where the mean size is within the margin. Agreement between methods doesn't show that they're right.", "quantities": [{"quantity": "segregation energy, in eV: the guest's lowest form at the boundary less its lowest in the bulk, so negative where it's bound", "methods_and_checks": ["r²SCAN relaxations, from a learned potential's search, with the other methods as single points on those structures, scaled to their own lattices. They're at 0 K, with one guest in a small periodic cell. In our tests on 14 cases in metals, twice the area moved the lowest segregation energy by 0.04 eV on average (6% of the mean size, and at most 0.20 eV), and the change in the work of separation by 0.05 eV on average (5% of the mean size, and at most 0.39 eV). Harder searches on other potentials found a form over 0.05 eV lower, in the bulk or at the boundary, in none of 40 random cases, and on the faces in 1 of 40. This sort missed its lab check, of segregation energies in metals. Differences between guests' enthalpies in one metal were off by 0.43 eV, or 139% of their measured size. The median of three of our higher-energy boundaries stood for a polycrystal. Ours is the lowest site's energy at 0 K, while a measurement is made hot, and averages over many sites."], "members": [{"member": "Cu", "r²SCAN": -0.54, "PBEsol": -0.54, "RPBE": -0.42}, {"member": "Rh", "r²SCAN": -1.25, "PBEsol": -1.08, "RPBE": -1.08}, {"member": "Ir", "r²SCAN": -1.55, "PBEsol": -1.75, "RPBE": -1.42}], "agreement": {"margin": 0.05, "all methods": {"on_each_member's_sign": {"agree": 3, "disagree": 0}, "on_each_pair's_order": {"agree": 3, "disagree": 0}}, "PBEsol against r²SCAN": {"on_each_member's_sign": {"agree": 3, "disagree": 0}, "on_each_pair's_order": {"agree": 3, "disagree": 0}, "mean_difference": -0.01, "mean_absolute_difference_as_percent_of_the_mean_size": 11.1, "mean_absolute_difference_in_changes_between_members_as_percent_of_their_mean_size": 36.6}, "RPBE against r²SCAN": {"on_each_member's_sign": {"agree": 3, "disagree": 0}, "on_each_pair's_order": {"agree": 3, "disagree": 0}, "mean_difference": 0.14, "mean_absolute_difference_as_percent_of_the_mean_size": 12.6, "mean_absolute_difference_in_changes_between_members_as_percent_of_their_mean_size": 5.0}}}, {"quantity": "change in the ideal work of separation, in eV for each guest, when the boundary is parted into two free faces, with the guest in its lowest form on or just under either face", "methods_and_checks": ["r²SCAN relaxations, from a learned potential's search, with the other methods as single points on those structures, scaled to their own lattices. They're at 0 K, with one guest in a small periodic cell. In our tests on 14 cases in metals, twice the area moved the lowest segregation energy by 0.04 eV on average (6% of the mean size, and at most 0.20 eV), and the change in the work of separation by 0.05 eV on average (5% of the mean size, and at most 0.39 eV). Harder searches on other potentials found a form over 0.05 eV lower, in the bulk or at the boundary, in none of 40 random cases, and on the faces in 1 of 40. This sort passed its lab check, of the sign of a guest's effect on cohesion in metals. Most of those measurements are loose, and the size of the change is unchecked."], "members": [{"member": "Cu", "note": "Relaxed again without the guest, the host of the lowest form on the faces ends in another form, 0.17 eV below the clean parted cell in r²SCAN. The guest's energies there count from that host. If it takes that form only once the guest has gone, they're too high by as much.", "r²SCAN": -1.05, "PBEsol": -1.09, "RPBE": -0.97}, {"member": "Rh", "note": "In r²SCAN, on the faces, the cell without the guest is magnetic, which may be an artefact. So its faces are metastable, and the value of a guest that disturbs them is unsure by up to about 0.5 eV.", "r²SCAN": -1.25, "PBEsol": -1.42, "RPBE": -1.32}, {"member": "Ir", "note": "The parted cell's thin grains or its second boundary changed as it relaxed. ", "r²SCAN": -1.87, "PBEsol": -1.83, "RPBE": -1.93}], "agreement": {"margin": 0.05, "all methods": {"on_each_member's_sign": {"agree": 3, "disagree": 0}, "on_each_pair's_order": {"agree": 3, "disagree": 0}}, "PBEsol against r²SCAN": {"on_each_member's_sign": {"agree": 3, "disagree": 0}, "on_each_pair's_order": {"agree": 3, "disagree": 0}, "mean_difference": -0.0567, "mean_absolute_difference_as_percent_of_the_mean_size": 6.0, "mean_absolute_difference_in_changes_between_members_as_percent_of_their_mean_size": 25.6}, "RPBE against r²SCAN": {"on_each_member's_sign": {"agree": 3, "disagree": 0}, "on_each_pair's_order": {"agree": 3, "disagree": 0}, "mean_difference": -0.0167, "mean_absolute_difference_as_percent_of_the_mean_size": 5.0, "mean_absolute_difference_in_changes_between_members_as_percent_of_their_mean_size": 18.3}}}]}